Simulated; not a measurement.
{"formula": "ScTiIr", "space_group": "Pnma", "property": "magnetic ground state among collinear orders", "method": {"name": "r²SCAN", "program": "dft", "known_error": "On metals with no moment on V to Ni or in an f shell in our tests, it told rightly whether a magnet has a net moment or is an antiferromagnet in 4 of 7, gave moments to 7 of 18 that have no magnetic order, and made weak magnets' moments several times too large. Its competing phases and elements may have used any of our builds. Put on one zero, their energies agreed within 0.13 meV per atom in nine of ten, but about one magnetic run in fifty ended in another state."}, "notes": ["The values leave out spin–orbit coupling."], "structure": {"cell": {"a": 6.509, "b": 4.304, "c": 7.775}, "sites": [["Sc", "4c", 0.0128, 0.25, 0.1822], ["Ti", "4c", 0.1458, 0.25, 0.573], ["Ir", "4c", 0.267, 0.25, 0.9051]], "relaxed_in": "r²SCAN", "starting_structure": "a guess, made by putting other elements into another crystal's structure, and relaxing or resizing it with learned potentials"}, "values": {"magnetic_order": "none", "kind_of_order_is_decided_in_this_method": true, "net_moment_μB_per_formula_unit": 0.0}, "ground_state": {"method": "r²SCAN", "program": "dft", "energy_above_hull_meV_per_atom": 0}, "notes_on_the_results": {"notes": ["No lower state came from starting with parallel or opposed spins."]}}